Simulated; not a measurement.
{"formula": "CsCu2Mn3Te6", "space_group": "C2/m", "property": "orbital make-up of the electronic states", "method": {"name": "r²SCAN+rVV10, with Löwdin's projections of the states", "program": "our DFT code", "known_error": "In our tests on 61 crystals, our DFT code and VASP agreed within 0.05 eV on a centre and 1 point on a share nine times in ten, but another choice of orbitals often changes a share by 10 to 60% of itself, and typically moves a centre by 0.1 eV, or by 0.3 for an early metal's d and 0.7 for a metal's p."}, "notes": ["Our DFT code projects the states on free atoms' orbitals, made orthogonal by Löwdin's method, and our own script averages over energy, so counts and shares are approximate.", "A shell's centre is the mean energy of the middle 80% of its filled states, over all its element's atoms, and its marks are the means around their 10% and 90% points. Its count includes its share of the bonds, so a formally empty shell has one too.", "Energies are from the Fermi level, and states are counted down to −12 eV, or −17 for Cs 5p, Te 5s and Te 5p. A shell may have gaps between its marks, so its centre is a mean and needn't be a level. Weight in a distant band can pull a mark far out, and the centre too.", "Densities of states are of both spins, and are converged to about 5%, except beside narrow peaks and in dips. Those at the Fermi level are averaged over about 0.1 eV, so beside a steep edge they take in its tail.", "The empty d shell of Cs isn't projected on, though those of Ca, Sr and Ba are. So the other atoms' figures take in part of that weight, and can read up to about a fifth higher than they would beside one of those three.", "The rest of the states lies in shells that aren't named, such as most elements' outer s, or in no orbital, as between the atoms. Most metals' empty p shells aren't projected on, so their neighbours' counts and shares take in part of that weight.", "These states are calculated without spin–orbit coupling, which would split Cs 5p and Te 5p.", "The remaining notes are on the crystal's structure and ground state.", "r²SCAN+rVV10 can give a metal moments that are too large, or that the real one lacks, and can choose the wrong order."], "values": {"filled_shells": {"Cs 5p": {"electrons_per_atom": 6.0, "centre_eV": -9.27, "lower_mark_eV": -9.7, "upper_mark_eV": -9.1}, "Cu 3d": {"electrons_per_atom": 9.8, "centre_eV": -2.86, "lower_mark_eV": -4.1, "upper_mark_eV": -1.6}, "Mn 3d": {"electrons_per_atom": 5.4, "centre_eV": -3.61, "lower_mark_eV": -4.7, "upper_mark_eV": -1.8}, "Te 5s": {"electrons_per_atom": 1.9, "centre_eV": -11.45, "lower_mark_eV": -12.2, "upper_mark_eV": -8.2}, "Te 5p": {"electrons_per_atom": 4.7, "centre_eV": -2.96, "lower_mark_eV": -5.2, "upper_mark_eV": -0.8}}, "states_at_the_fermi_level_per_eV_per_atom": 0.38, "mean_states_per_eV_per_atom_in_ranges_from_the_fermi_level": {"−1.5 to 0 eV": 0.54, "−0.3 to 0 eV": 0.37, "0 to 0.3 eV": 0.36, "0 to 1.5 eV": 0.33}, "shares_at_the_fermi_level_percent": {"Te 5p": 73, "Mn 3d": 14, "Cu 3d": 7, "Te 5s": 1, "the rest": 5}, "states_at_the_fermi_level_per_eV_per_atom_of_its_element": {"Cu 3d": 0.16, "Mn 3d": 0.21, "Te 5s": 0.009, "Te 5p": 0.55}}, "structure": {"cell": {"a": 17.476, "b": 4.041, "c": 9.903, "beta": 113.04}, "sites": [["Cs", "2a", 0, 0, 0], ["Cu", "4i", 0.2793, 0, 0.0912], ["Mn", "2c", 0, 0, 0.5], ["Mn", "4i", 0.2894, 0, 0.3654], ["Te", "4i", 0.1447, 0, 0.4331], ["Te", "4i", 0.2985, 0, 0.8481], ["Te", "4i", 0.4319, 0, 0.2939]], "relaxed_in": "r²SCAN+rVV10", "starting_structure": "a guess, made by putting other elements into another crystal's structure, and relaxing or resizing it with learned potentials"}, "ground_state": {"method": "r²SCAN+rVV10", "program": "our DFT code", "energy_above_hull_meV_per_atom": 17, "magnetic_order": "ferromagnetic"}, "notes_on_the_results": {"notes": ["Within 1.5 eV of the Fermi level the density of states, per eV and atom and averaged over about 0.1 eV, is highest (0.88) at the lower end of that range. Within 1.5 eV of the Fermi level it is lowest (0.20) at +0.70 eV."]}, "run_times": {"this_property": ["Our DFT code, r²SCAN+rVV10 single point with density of states (12 atoms, 324 k-points, 2,312-point k-mesh for the density of states, spin-polarised): 4.5 min on 16 vCPUs (Intel Xeon)."]}}